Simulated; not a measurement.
{"material": "Pnma LaYO₃(100) on Imma Zn₂SnO₄(010) [spinel (110)]", "family": "junctions of semiconductors and insulators", "design": {"substrate": "Zn2SnO4", "film": "LaYO3", "fit": 1}, "method": "One abrupt interface between two stoichiometric slabs in vacuum, at 0 K, with the film strained to the substrate. Indices are on the axes of each space group's standard setting. Each crystal was relaxed beforehand in r²SCAN+rVV10 in VASP. The learned potential PET-MAD ranked its faces and endings, and with D3 chose the arrangement, and but for magnetic metals and some other magnets set the film's thinning and inner displacements and each slab's far face, which DFT holds as they are. r²SCAN+rVV10 in our DFT code (PAW, 480 eV, dipole correction) relaxed up to 6 Å on each side of the interface, and the same atoms of each slab alone, for up to three pairs of endings. The values are those of the pair with the highest work of separation less the cost of its two cuts, which is the potential's less what the bare slabs gain in DFT. Band edges are those of the unstrained bulk crystals in HSE06, plus any spin–orbit shift from r²SCAN in VASP, lined up by the atoms' potentials in each slab's middle, and followed to the interface along any field there.", "check_against_measurements": {"summary": "The valence offsets were compared with published measurements on 103 pairs, whatever face was measured, and the conduction offsets on 40, many of them derived from measured gaps. They were 0.91 and 0.93 eV off (root mean square). Half of the valence offsets were within 0.38 eV, but 19 missed by over 1 eV, and the worst by 3.9 eV. Sorted afterwards, those with a face that is said to be made neutral by a partly filled plane, or with a warning of a field, did no better than predicting no change, and those with a gap of over 6 eV were about 1.2 eV off. The work and the dipole are unchecked. About a fifth of the library was added after this comparison: most of its magnets, ordered alloys and semimetals, every crystal of over 24 atoms, and those with Pr, Nd or a noble gas.", "properties": {"valence offset": {"bar": "missed, with a mean error in a change of 0.92 eV, against a bar of 0.35 and 1.76 for predicting no change", "least_change_taken_as_resolved": "0.95 eV"}, "conduction offset": {"bar": "missed, with a mean error in a change of 0.70 eV, against a bar of 0.35 and 1.42 for predicting no change", "least_change_taken_as_resolved": "0.95 eV"}}}, "known_limit": "Our DFT code often warns that a k-mesh, which is shifted off Γ, lacks the crystal's symmetry. For 107 bulk crystals with that warning, the HSE06 gaps were within 0.1 eV of VASP's. Its effect on the slabs is untested.", "warnings": ["Zn₂SnO₄ is a small ordered cell, which stands for a crystal whose mixed atoms are usually disordered. Its gap and band edges may differ from a random one's by a few tenths of an eV.", "Nothing tests how far the two crystals would react in time, or whether this interface could be grown. Other faces, endings or oxygen contents can give very different values."], "caution": "Some of these results are doubtful; see the notes after them.", "substrate": {"formula": "Zn2SnO4", "space_group": "Imma", "lattice_lengths_A": [5.984, 6.236, 8.66], "face": "(010)", "cells_in_the_ending": 1, "outer_planes_before_relaxing": "Sn₂O₄, Zn₄O₄ at 1.7 Å", "on_the_relaxed_bare_face": "each element's outermost atom lies at a depth of 0.0 Å for O, 0.2 Å for Sn and 1.5 Å for Zn", "hse06_gap_eV": 2.82, "r2scan_rvv10_gap_without_spin_orbit_coupling_eV": 1.53, "spin_orbit_coupling_included": true, "bare_ionisation_energy_eV": 7.07, "bare_electron_affinity_eV": 4.26}, "film": {"formula": "LaYO3", "space_group": "Pnma", "lattice_lengths_A": [6.075, 8.487, 5.868], "face": "(100)", "cells_in_the_ending": 1, "outer_planes_before_relaxing": "O₂, LaO at 0.8 Å, Y₂ at 1.2 Å, LaO at 1.5 Å", "on_the_relaxed_bare_face": "each element's outermost atom lies at a depth of 0.0 Å for O, 0.7 Å for La and 0.8 Å for Y", "note": "The lattice lengths are the unstrained crystal's, and the bare levels the strained film's.", "hse06_gap_eV": 6.36, "r2scan_rvv10_gap_without_spin_orbit_coupling_eV": 4.99, "spin_orbit_coupling_included": true, "bare_ionisation_energy_eV": 6.49, "bare_electron_affinity_eV": 0.14}, "fit": "1 cell of LaYO₃(100) on 1 of Zn₂SnO₄(010), with [001] along [100], in 51.8 Å² and 172 atoms; the film is strained by +2.0% and +2.0% in the plane and −1.5% along its normal", "values": {"valence_offset_eV": -0.83, "conduction_offset_eV": 2.71, "work_of_separation_J_per_m2": 2.1, "shortest_distance_across_A": 2.0, "interface_dipole_eV": -1.41, "alignment": "straddling (type I), with the lower conduction edge in Zn₂SnO₄ and the higher valence edge in Zn₂SnO₄"}, "standard_errors": {}, "definitions": {"valence_offset_eV": "The film's valence edge less the substrate's.", "conduction_offset_eV": "The film's conduction edge less the substrate's.", "work_of_separation_J_per_m2": "The energy to part the interface into two relaxed slabs, with the film still strained.", "shortest_distance_across_A": "The shortest distance between an atom of the substrate and one of the film.", "interface_dipole_eV": "How far joining raises the film's levels against the substrate's, from where a common vacuum level puts them."}, "search": ["the learned potential PET-MAD, with D3's dispersion, relaxed 32 placings of 2 pairs of endings, and has a work of separation of 2.09 J/m² for this one", "Zn₂SnO₄ ends, before relaxing and in one cell of its face, in Sn₂O₄, Zn₄O₄ at 1.7 Å", "LaYO₃ ends, before relaxing and in one cell of its face, in O₂, LaO at 0.8 Å, Y₂ at 1.2 Å, LaO at 1.5 Å", "Zn₂SnO₄'s indices are on its ordered cell's axes, and its (010) is the (110) face of its parent spinel"], "other_endings": ["in the same DFT with Zn₂SnO₄ ending in Zn₄O₄, Sn₂O₄ at 1.6 Å, which ranks 0.67 J/m² behind: valence offset −0.16 eV, conduction offset +3.38 eV, dipole −0.80 eV and work of separation 1.43 J/m², with a bare ionisation energy of 7.14 eV for Zn₂SnO₄ and O–Zn nearest across (its joined cell's furthest atom, of O, moved 0.96 Å)"], "bonding": "shortest distance across 2.00 Å (O–Sn, the film's atom first); contacts within 1.17 times their covalent radii and 0.7 Å of both atoms' shortest: O–Sn 3.9 per nm² at 2.00–2.06 Å, O–Zn 1.9 per nm² at 2.14 Å, Y–O 3.9 per nm² at 2.26–2.40 Å, La–O 5.8 per nm² at 2.42–2.79 Å", "structure": {"cell_A": [[5.984, 0.0, 0.0], [0.0, 8.66, 0.0], [0.0, 0.0, 56.0]], "symbols": "Zn Zn Zn Zn O O O O O O Sn Sn O O Zn Zn Zn Zn O O O O O O Sn Sn O O Zn Zn Zn Zn O O O O O O Sn Sn O O Zn Zn Zn Zn O O O O O O Sn Sn O O Zn Zn Zn Zn O O O O O O Sn Sn O O Zn Zn Zn Zn O O O O O O Sn Sn O O Zn Zn Zn Zn O O O O O O Sn Sn O O Zn Zn Zn Zn O O O O O O Sn Sn O O O O O La Y Y La O O O O O O La Y Y La O O O O O O La Y Y La O O O O O O La Y Y La O O O O O O La Y Y La O O O O O O La Y Y La O O O", "substrate_atoms": 112, "positions_from_the_learned_potential_A": [[1.5, 6.5, 7.43], [4.49, 6.49, 7.43], [0.0, 3.57, 7.63], [2.99, 0.75, 7.63], [1.45, 8.42, 7.2], [1.54, 4.57, 7.2], [4.53, 8.42, 7.2], [4.45, 4.57, 7.19], [2.99, 6.36, 8.74], [0.0, 6.63, 8.75], [2.99, 4.29, 8.59], [0.0, 0.03, 8.59], [2.99, 2.26, 8.77], [5.98, 2.07, 8.77], [4.49, 2.16, 10.29], [1.5, 2.16, 10.29], [2.99, 7.51, 10.32], [0.0, 5.48, 10.32], [4.38, 4.27, 10.23], [4.59, 0.06, 10.23], [1.6, 4.27, 10.23], [1.39, 0.06, 10.23], [5.98, 2.04, 11.71], [2.99, 2.29, 11.71], [0.0, 0.0, 11.79], [2.99, 4.33, 11.79], [0.0, 6.62, 11.9], [2.99, 6.37, 11.9], [1.5, 6.49, 13.35], [4.49, 6.49, 13.35], [0.0, 3.11, 13.35], [2.99, 1.22, 13.35], [1.4, 8.65, 13.35], [1.59, 4.34, 13.35], [4.59, 8.65, 13.35], [4.39, 4.34, 13.35], [2.99, 6.37, 14.8], [5.98, 6.62, 14.8], [2.99, 4.33, 14.91], [5.98, 0.0, 14.91], [2.99, 2.29, 15.02], [5.98, 2.04, 15.02], [4.49, 2.16, 16.47], [1.5, 2.16, 16.47], [2.99, 7.44, 16.47], [0.0, 5.55, 16.47], [4.39, 4.32, 16.47], [4.59, 0.01, 16.47], [1.59, 4.32, 16.47], [1.4, 0.01, 16.47], [0.0, 2.04, 17.92], [2.99, 2.29, 17.92], [0.0, 0.0, 18.03], [2.99, 4.33, 18.03], [5.98, 6.62, 18.13], [2.99, 6.37, 18.13], [1.5, 6.49, 19.59], [4.49, 6.49, 19.59], [5.98, 3.11, 19.59], [2.99, 1.22, 19.59], [1.4, 8.65, 19.59], [1.59, 4.34, 19.59], [4.59, 8.65, 19.59], [4.39, 4.34, 19.59], [2.99, 6.37, 21.04], [5.98, 6.62, 21.04], [2.99, 4.33, 21.15], [0.0, 0.0, 21.15], [2.99, 2.29, 21.25], [0.0, 2.04, 21.25], [4.49, 2.16, 22.71], [1.5, 2.16, 22.71], [2.99, 7.44, 22.71], [0.0, 5.55, 22.71], [4.39, 4.32, 22.71], [4.59, 0.01, 22.71], [1.59, 4.32, 22.71], [1.4, 0.01, 22.71], [0.0, 2.04, 24.16], [2.99, 2.29, 24.16], [0.0, 0.0, 24.26], [2.99, 4.33, 24.26], [0.0, 6.62, 24.37], [2.99, 6.37, 24.37], [1.51, 6.5, 25.79], [4.45, 6.49, 25.82], [5.94, 3.14, 25.78], [3.04, 1.23, 25.8], [1.46, 8.65, 25.78], [1.56, 4.36, 25.81], [4.62, 0.01, 25.85], [4.33, 4.34, 25.88], [3.0, 6.29, 27.38], [5.96, 6.71, 27.16], [2.84, 4.23, 27.45], [0.13, 0.1, 27.34], [3.0, 2.24, 27.45], [0.02, 2.08, 27.42], [4.51, 2.16, 28.63], [0.99, 3.18, 30.36], [3.07, 7.49, 28.93], [0.02, 5.43, 28.52], [4.36, 4.19, 28.98], [4.65, 0.13, 29.03], [1.45, 4.27, 28.9], [1.39, 8.42, 28.92], [0.51, 1.48, 31.05], [2.43, 4.08, 31.49], [0.1, 8.3, 30.42], [4.03, 5.12, 30.81], [5.74, 6.27, 30.33], [3.03, 6.88, 30.92], [2.95, 3.52, 48.81], [2.95, 7.56, 48.8], [0.08, 5.54, 48.34], [3.64, 1.22, 48.11], [0.91, 7.61, 47.99], [0.91, 3.48, 48.0], [3.81, 5.54, 47.93], [1.37, 1.21, 47.78], [5.03, 2.72, 46.84], [5.03, 8.37, 46.84], [1.81, 3.93, 46.13], [1.81, 7.16, 46.13], [4.47, 5.54, 45.49], [0.56, 1.21, 45.38], [3.74, 7.7, 45.08], [3.73, 3.39, 45.09], [0.82, 5.54, 44.76], [2.98, 1.22, 44.85], [5.5, 2.73, 43.86], [5.5, 8.36, 43.86], [2.5, 4.03, 43.27], [2.51, 7.06, 43.26], [5.91, 5.54, 42.42], [3.82, 1.21, 42.34], [0.71, 7.71, 42.07], [0.71, 3.38, 42.07], [3.59, 5.54, 41.8], [1.5, 1.22, 41.72], [4.91, 2.73, 40.87], [4.91, 8.36, 40.87], [1.92, 4.03, 40.28], [1.91, 7.06, 40.27], [4.49, 5.54, 39.43], [0.6, 1.21, 39.35], [3.71, 7.71, 39.08], [3.7, 3.38, 39.08], [0.83, 5.54, 38.81], [2.92, 1.22, 38.73], [5.5, 2.73, 37.88], [5.5, 8.36, 37.88], [2.5, 4.03, 37.29], [2.51, 7.06, 37.28], [5.92, 5.52, 36.43], [3.81, 1.16, 36.35], [0.7, 7.69, 36.07], [0.73, 3.37, 36.12], [3.59, 5.62, 35.77], [1.48, 1.17, 35.79], [4.98, 2.65, 34.85], [4.73, 8.11, 35.04], [1.86, 3.86, 34.26], [1.97, 7.02, 34.3], [4.31, 5.54, 33.34], [0.75, 1.33, 33.39], [3.71, 7.74, 33.08], [3.69, 3.24, 33.17], [0.82, 5.57, 32.77], [2.99, 1.17, 33.03], [5.39, 3.82, 31.66], [5.88, 7.94, 32.38]], "relaxed_positions_A": [[1.5, 6.5, 7.43], [4.49, 6.49, 7.43], [0.0, 3.57, 7.63], [2.99, 0.75, 7.63], [1.45, 8.42, 7.2], [1.54, 4.57, 7.2], [4.53, 8.42, 7.2], [4.45, 4.57, 7.19], [2.99, 6.36, 8.74], [0.0, 6.63, 8.75], [2.99, 4.29, 8.59], [0.0, 0.03, 8.59], [2.99, 2.26, 8.77], [5.98, 2.07, 8.77], [4.49, 2.16, 10.29], [1.5, 2.16, 10.29], [2.99, 7.51, 10.32], [0.0, 5.48, 10.32], [4.38, 4.27, 10.23], [4.59, 0.06, 10.23], [1.6, 4.27, 10.23], [1.39, 0.06, 10.23], [5.98, 2.04, 11.71], [2.99, 2.29, 11.71], [0.0, 0.0, 11.79], [2.99, 4.33, 11.79], [0.0, 6.62, 11.9], [2.99, 6.37, 11.9], [1.5, 6.49, 13.35], [4.49, 6.49, 13.35], [0.0, 3.11, 13.35], [2.99, 1.22, 13.35], [1.4, 8.65, 13.35], [1.59, 4.34, 13.35], [4.59, 8.65, 13.35], [4.39, 4.34, 13.35], [2.99, 6.37, 14.8], [5.98, 6.62, 14.8], [2.99, 4.33, 14.91], [5.98, 0.0, 14.91], [2.99, 2.29, 15.02], [5.98, 2.04, 15.02], [4.49, 2.16, 16.47], [1.5, 2.16, 16.47], [2.99, 7.44, 16.47], [0.0, 5.55, 16.47], [4.39, 4.32, 16.47], [4.59, 0.01, 16.47], [1.59, 4.32, 16.47], [1.4, 0.01, 16.47], [0.0, 2.04, 17.92], [2.99, 2.29, 17.92], [0.0, 0.0, 18.03], [2.99, 4.33, 18.03], [5.98, 6.62, 18.13], [2.99, 6.37, 18.13], [1.5, 6.49, 19.59], [4.49, 6.49, 19.59], [5.98, 3.11, 19.59], [2.99, 1.22, 19.59], [1.4, 8.65, 19.59], [1.59, 4.34, 19.59], [4.59, 8.65, 19.59], [4.39, 4.34, 19.59], [2.99, 6.37, 21.04], [5.98, 6.62, 21.04], [2.99, 4.33, 21.15], [0.0, 0.0, 21.15], [2.99, 2.29, 21.25], [0.0, 2.04, 21.25], [4.49, 2.16, 22.71], [1.5, 2.16, 22.71], [2.99, 7.44, 22.71], [0.0, 5.55, 22.71], [4.39, 4.32, 22.71], [4.59, 0.01, 22.71], [1.59, 4.32, 22.71], [1.4, 0.01, 22.71], [0.0, 2.04, 24.16], [2.99, 2.29, 24.16], [0.0, 0.0, 24.26], [2.99, 4.33, 24.26], [0.0, 6.62, 24.37], [2.99, 6.37, 24.37], [1.51, 6.49, 25.79], [4.45, 6.49, 25.83], [5.93, 3.15, 25.79], [3.04, 1.22, 25.79], [1.46, 8.64, 25.78], [1.55, 4.36, 25.8], [4.62, -0.0, 25.84], [4.32, 4.35, 25.87], [2.99, 6.29, 27.38], [5.95, 6.71, 27.16], [2.83, 4.22, 27.45], [0.13, 0.09, 27.35], [3.0, 2.23, 27.44], [0.0, 2.07, 27.42], [4.49, 2.16, 28.64], [1.01, 3.15, 30.36], [3.1, 7.49, 28.92], [0.01, 5.42, 28.51], [4.33, 4.21, 28.96], [4.67, 0.14, 29.04], [1.42, 4.25, 28.88], [1.42, 8.41, 28.9], [0.6, 1.44, 31.07], [2.44, 4.08, 31.49], [0.13, 8.28, 30.41], [4.04, 5.12, 30.78], [5.75, 6.26, 30.31], [3.05, 6.88, 30.92], [3.0, 3.49, 48.8], [3.0, 7.53, 48.8], [0.13, 5.51, 48.34], [3.68, 1.18, 48.11], [0.96, 7.57, 47.99], [0.96, 3.45, 47.99], [3.85, 5.51, 47.92], [1.41, 1.18, 47.78], [5.08, 2.69, 46.84], [5.08, 8.34, 46.83], [1.86, 3.9, 46.13], [1.85, 7.12, 46.12], [4.51, 5.51, 45.48], [0.6, 1.18, 45.38], [3.78, 7.66, 45.08], [3.78, 3.36, 45.08], [0.86, 5.51, 44.75], [3.02, 1.18, 44.85], [5.54, 2.7, 43.86], [5.54, 8.33, 43.86], [2.54, 4.0, 43.27], [2.55, 7.03, 43.26], [5.95, 5.51, 42.41], [3.87, 1.18, 42.33], [0.76, 7.68, 42.06], [0.76, 3.35, 42.06], [3.63, 5.51, 41.79], [1.54, 1.18, 41.71], [4.95, 2.7, 40.87], [4.95, 8.33, 40.86], [1.96, 4.0, 40.27], [1.95, 7.03, 40.26], [4.54, 5.51, 39.42], [0.64, 1.18, 39.34], [3.75, 7.67, 39.07], [3.75, 3.35, 39.07], [0.87, 5.51, 38.8], [2.96, 1.18, 38.72], [5.54, 2.7, 37.87], [5.54, 8.33, 37.87], [2.54, 4.0, 37.28], [2.55, 7.03, 37.27], [5.95, 5.5, 36.4], [3.85, 1.14, 36.33], [0.74, 7.64, 36.09], [0.77, 3.35, 36.12], [3.63, 5.56, 35.76], [1.52, 1.15, 35.81], [5.06, 2.67, 34.82], [4.84, 8.15, 34.99], [1.96, 3.91, 34.29], [1.98, 7.06, 34.27], [4.38, 5.53, 33.34], [0.77, 1.19, 33.47], [3.74, 7.72, 33.06], [3.72, 3.21, 33.15], [0.82, 5.52, 32.79], [3.04, 1.14, 33.1], [5.38, 3.8, 31.6], [5.9, 7.91, 32.36]], "largest_force_eV_per_A": 0.025}, "notes_on_the_results": {"warnings": ["The joined cell has rearranged, moving an atom of O in Zn₂SnO₄ by 2.2 Å, and another search could end elsewhere.", "The crystals have begun to react or mix, and the values include that. These atoms have lost at least half of their shortest bonds to their own crystal, and are bonded to the other: 1 Zn of Zn₂SnO₄ (from O to O)."]}, "run_times": ["structure search with the learned potential PET-MAD and D3 (172 atoms): 573 s on 16 vCPUs (AMD EPYC).", "r²SCAN+rVV10 potentials and edges of a bulk crystal in our DFT code, 2 runs (14 to 20 atoms): 8 to 10 s each on 16 vCPUs (AMD EPYC).", "HSE06 band edges of a bulk crystal in our DFT code (14 atoms): 15 s on 16 vCPUs (AMD EPYC).", "HSE06 band edges of a bulk crystal in our DFT code (20 atoms): 29 s on 60 vCPUs (AMD EPYC).", "r²SCAN+rVV10 relaxation of a slab in our DFT code, 5 runs (60 to 172 atoms): 57 to 1,084 s each on 16 vCPUs (AMD EPYC, Intel Xeon).", "r²SCAN+rVV10 single point of a slab in our DFT code, 5 runs (60 to 172 atoms): 40 to 498 s each on 16 vCPUs (AMD EPYC, Intel Xeon)."]}